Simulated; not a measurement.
{"material": "Fm-3m ZrN(100) on Fm-3m Rb₂SnCl₆(100)", "family": "metals on semiconductors and insulators", "design": {"substrate": "Rb2SnCl6", "film": "ZrN", "fit": 1}, "method": "One abrupt interface between two stoichiometric slabs in vacuum, at 0 K, with the film strained to the substrate. Indices are on the axes of each space group's standard setting. Each crystal was relaxed beforehand in r²SCAN+rVV10 in VASP. The learned potential PET-MAD ranked its faces and endings, and with D3 chose the arrangement, and but for magnetic metals and some other magnets set the film's thinning and inner displacements and each slab's far face, which DFT holds as they are. r²SCAN+rVV10 in our DFT code (PAW, 480 eV, dipole correction) relaxed up to 6 Å on each side of the interface, and the same atoms of each slab alone, for up to three pairs of endings. The values are those of the pair with the highest work of separation less the cost of its two cuts, which is the potential's less what the bare slabs gain in DFT. Band edges are those of the unstrained bulk crystals in HSE06, plus any spin–orbit shift from r²SCAN in VASP, lined up by the atoms' potentials in each slab's middle, and followed to the interface along any field there.", "check_against_measurements": {"summary": "The barriers were compared with published measurements on 249 pairs, whatever face was measured and with a pair's two barriers related by its measured gap, and were 0.45 eV off for electrons and 0.53 for holes (root mean square), with the largest misses on wide gaps. Their differences between two substrates under one metal beat predicting none, though for electrons only narrowly without the gaps of over 5 eV, but those between two metals on one substrate didn't: they were 0.44 eV off against 0.38, though 70% of those measured at 0.2 eV or more had the right sign. The works were compared with those of 62 pairs, mostly from liquid drops on ceramics or glass and then raised by 28% (the median by which the solid metals' calculated surface energies exceed their liquids' measured surface tensions), and were 0.76 J/m² too high on average, most of all on nitrides, SiC and diamond, and their differences were worse than predicting none (1.04 against 0.54 J/m²). The dipole is unchecked. Where two metals' barriers were calculated to differ by 0.65 eV or more, the measured difference was typically a third of that, so a ranking of metals is the calculation's, and may not hold in real contacts. The 25 electron barriers that were calculated at 0.6 eV or less, with 1.5 eV or more for holes, were 0.5 eV too low on average. About a fifth of the library was added after this comparison: most of its magnets, ordered alloys and semimetals, every crystal of over 24 atoms, and those with Pr, Nd or a noble gas. Eleven electron barriers with those metals, seven of them Cr's, were then 0.77 eV off, or 0.43 without Cr on BN, which was 2.2 eV too low. Three more were stopped unfinished.", "properties": {"electron barrier": {"bar": "missed, with an error in a change of substrate of 0.63 eV, against a bar of 0.40 and 1.31 for predicting no change", "least_change_taken_as_resolved": "0.65 eV"}, "hole barrier": {"bar": "missed, with an error in a change of substrate of 0.80 eV, against a bar of 0.40 and 1.71 for predicting no change", "least_change_taken_as_resolved": "0.8 eV"}}, "failed": {"a barrier's change between two metals on one substrate": "an error of 0.44 eV, against a bar of 0.40 and 0.38 for predicting no change", "work of separation": "an error in a change of 1.04 J/m², against a bar of 0.45 and 0.54 for predicting no change"}}, "known_limit": "Against measurements of liquid metals on crystals with a gap, this method's works of separation did worse than predicting no change. They are those of ideal, clean faces, and can be many times the measured ones, above all on diamond, SiC and nitrides. Our DFT code often warns that a k-mesh, which is shifted off Γ, lacks the crystal's symmetry. For 107 bulk crystals with that warning, the HSE06 gaps were within 0.1 eV of VASP's. Its effect on the slabs is untested.", "warnings": ["Nothing tests how far the two crystals would react in time, or whether this interface could be grown. Other faces, endings or oxygen contents can give very different values."], "caution": "Some of these results are doubtful; see the notes after them.", "substrate": {"formula": "Rb2SnCl6", "space_group": "Fm-3m", "lattice_lengths_A": [10.023, 10.023, 10.023], "face": "(100)", "cells_in_the_ending": 1, "outer_planes_before_relaxing": "RbCl, SnCl₄ at 2.5 Å (the cut goes through a plane of Rb₂Cl₂, and leaves it partly filled, with RbCl)", "on_the_relaxed_bare_face": "each element's outermost atom lies at a depth of 0.0 Å for Cl, 0.4 Å for Rb and 2.5 Å for Sn", "hse06_gap_eV": 3.78, "r2scan_rvv10_gap_without_spin_orbit_coupling_eV": 2.93, "spin_orbit_coupling_included": true, "bare_ionisation_energy_eV": 6.75, "bare_electron_affinity_eV": 2.97}, "film": {"formula": "ZrN", "space_group": "Fm-3m", "lattice_lengths_A": [4.58, 4.58, 4.58], "face": "(100)", "cells_in_the_ending": 1, "outer_planes_before_relaxing": "ZrN, ZrN at 2.3 Å", "on_the_relaxed_bare_face": "each element's outermost atom lies at a depth of 0.0 Å for N and 0.2 Å for Zr", "note": "The lattice lengths are the unstrained crystal's, and the bare levels the strained film's.", "bare_work_function_eV": 2.08}, "fit": "5 cells of ZrN(100) on 1 of Rb₂SnCl₆(100), with [031] along [011], in 50.2 Å² and 96 atoms; the film is strained by −2.1% and −2.1% in the plane and +0.9% along its normal", "values": {"electron_barrier_eV": 0.66, "hole_barrier_eV": 3.11, "work_of_separation_J_per_m2": 0.4, "shortest_distance_across_A": 2.56, "interface_dipole_eV": -1.55}, "standard_errors": {}, "definitions": {"electron_barrier_eV": "The substrate's conduction edge less the Fermi level.", "hole_barrier_eV": "The Fermi level less the substrate's valence edge.", "work_of_separation_J_per_m2": "The energy to part the interface into two relaxed slabs, with the film still strained.", "shortest_distance_across_A": "The shortest distance between an atom of the substrate and one of the film.", "interface_dipole_eV": "How far joining raises the film's levels against the substrate's, from where a common vacuum level puts them."}, "search": ["the learned potential PET-MAD, with D3's dispersion, relaxed 32 placings, and has a work of separation of 0.41 J/m² for this one", "Rb₂SnCl₆ ends, before relaxing and in one cell of its face, in RbCl, SnCl₄ at 2.5 Å (the cut goes through a plane of Rb₂Cl₂, and leaves it partly filled, with RbCl)", "ZrN ends, before relaxing and in one cell of its face, in ZrN, ZrN at 2.3 Å"], "other_endings": [], "bonding": "shortest distance across 2.56 Å (Zr–Cl, the film's atom first); contacts within 1.17 times their covalent radii and 0.7 Å of both atoms' shortest: Zr–Cl 2.0 per nm² at 2.56 Å, Zr–Rb 4.0 per nm² at 3.90–3.92 Å", "structure": {"cell_A": [[7.087, 0.0, 0.0], [0.0, 7.087, 0.0], [0.0, 0.0, 48.0]], "symbols": "Rb Cl Sn Cl Cl Cl Cl Cl Rb Rb Cl Sn Cl Cl Cl Cl Cl Rb Rb Cl Sn Cl Cl Cl Cl Cl Rb Rb Cl Sn Cl Cl Cl Cl Cl Rb Zr N Zr N Zr N Zr N Zr N Zr N Zr N Zr N Zr N Zr N Zr N Zr N Zr N Zr N Zr N Zr N Zr N Zr N Zr N Zr N Zr N Zr N Zr N Zr N Zr N Zr N Zr N Zr N Zr N Zr N", "substrate_atoms": 36, "positions_from_the_learned_potential_A": [[3.53, 0.0, 7.14], [3.54, 3.54, 6.72], [3.54, 3.54, 9.19], [1.82, 5.27, 9.22], [5.27, 1.81, 9.22], [1.82, 1.81, 9.22], [5.27, 5.27, 9.21], [3.55, 3.54, 11.64], [0.0, 3.54, 11.71], [3.55, 7.08, 11.78], [7.09, 7.09, 11.81], [0.0, 0.0, 14.25], [5.36, 1.73, 14.25], [1.73, 5.36, 14.25], [5.36, 5.36, 14.25], [1.73, 1.73, 14.25], [0.0, 0.0, 16.69], [3.54, -0.0, 16.76], [-0.0, 3.54, 16.76], [3.54, 3.54, 16.82], [3.54, 3.54, 19.26], [1.82, 5.27, 19.26], [5.27, 1.82, 19.26], [1.82, 1.82, 19.26], [5.27, 5.27, 19.26], [3.54, 3.54, 21.74], [7.08, 3.55, 21.63], [3.54, 0.01, 21.7], [7.08, 0.01, 21.81], [7.09, 0.01, 24.2], [5.36, 1.72, 24.36], [1.72, 5.37, 24.33], [5.35, 5.39, 24.35], [1.74, 1.71, 24.35], [0.01, 7.06, 26.94], [7.08, 3.56, 26.3], [3.54, 3.63, 41.06], [5.67, 2.92, 41.28], [4.25, 5.76, 38.85], [3.54, 3.63, 38.89], [3.54, 3.63, 36.56], [1.42, 4.34, 36.56], [4.25, 5.76, 34.25], [3.54, 3.63, 34.25], [3.54, 3.63, 31.97], [4.25, 5.76, 31.93], [4.25, 5.76, 29.75], [3.54, 3.63, 29.54], [4.96, 0.8, 41.06], [0.0, 0.09, 41.28], [5.67, 2.92, 38.85], [4.96, 0.8, 38.89], [4.96, 0.8, 36.56], [2.83, 1.5, 36.56], [5.67, 2.92, 34.25], [4.96, 0.8, 34.25], [4.97, 0.79, 31.96], [5.67, 2.92, 31.93], [5.66, 2.92, 29.78], [4.95, 0.8, 29.57], [0.71, 2.21, 41.06], [2.84, 1.51, 41.28], [1.42, 4.34, 38.85], [0.71, 2.21, 38.89], [0.71, 2.21, 36.56], [5.67, 2.92, 36.56], [1.42, 4.34, 34.25], [0.71, 2.21, 34.25], [0.7, 2.2, 31.96], [1.41, 4.34, 31.93], [1.42, 4.35, 29.77], [0.71, 2.23, 29.53], [2.13, 6.47, 41.06], [4.25, 5.76, 41.28], [2.83, 1.5, 38.85], [2.13, 6.46, 38.89], [2.13, 6.47, 36.56], [7.09, 0.09, 36.56], [2.83, 1.5, 34.25], [2.13, 6.47, 34.25], [2.11, 6.47, 31.96], [2.84, 1.5, 31.93], [2.83, 1.5, 29.75], [2.14, 6.46, 29.58], [6.38, 5.05, 41.06], [1.42, 4.34, 41.28], [7.09, 0.09, 38.85], [6.38, 5.05, 38.89], [6.38, 5.05, 36.56], [4.25, 5.76, 36.56], [7.09, 0.09, 34.25], [6.38, 5.05, 34.25], [6.38, 5.06, 31.96], [7.09, 0.09, 31.91], [7.08, 0.09, 29.58], [6.38, 5.03, 29.55]], "relaxed_positions_A": [[3.53, 0.0, 7.14], [3.54, 3.54, 6.72], [3.54, 3.54, 9.19], [1.82, 5.27, 9.22], [5.27, 1.81, 9.22], [1.82, 1.81, 9.22], [5.27, 5.27, 9.21], [3.55, 3.54, 11.64], [0.0, 3.54, 11.71], [3.55, 7.08, 11.78], [7.09, 7.09, 11.81], [0.0, 0.0, 14.25], [5.36, 1.73, 14.25], [1.73, 5.36, 14.25], [5.36, 5.36, 14.25], [1.73, 1.73, 14.25], [0.0, 0.0, 16.69], [3.54, 0.0, 16.76], [0.0, 3.54, 16.76], [3.54, 3.54, 16.82], [3.54, 3.54, 19.26], [1.82, 5.27, 19.26], [5.27, 1.82, 19.26], [1.82, 1.82, 19.26], [5.27, 5.27, 19.26], [3.54, 3.55, 21.7], [7.09, 3.55, 21.73], [3.54, 0.0, 21.81], [7.08, 0.0, 21.72], [7.08, 0.01, 24.15], [5.31, 1.77, 24.29], [1.78, 5.32, 24.28], [5.3, 5.33, 24.3], [1.79, 1.76, 24.28], [0.02, 7.1, 27.03], [7.1, 3.54, 26.2], [3.54, 3.63, 41.08], [5.67, 2.92, 41.3], [4.25, 5.75, 38.88], [3.54, 3.63, 38.91], [3.54, 3.63, 36.59], [1.42, 4.34, 36.59], [4.25, 5.75, 34.28], [3.54, 3.63, 34.28], [3.54, 3.63, 31.98], [4.24, 5.75, 31.93], [4.26, 5.75, 29.74], [3.54, 3.63, 29.61], [4.96, 0.79, 41.08], [-0.0, 0.09, 41.3], [5.67, 2.92, 38.88], [4.96, 0.79, 38.91], [4.96, 0.79, 36.59], [2.83, 1.5, 36.59], [5.67, 2.92, 34.28], [4.96, 0.79, 34.28], [4.97, 0.78, 31.99], [5.67, 2.93, 31.94], [5.66, 2.91, 29.77], [4.95, 0.79, 29.67], [0.71, 2.21, 41.08], [2.83, 1.5, 41.3], [1.41, 4.34, 38.88], [0.71, 2.21, 38.91], [0.71, 2.21, 36.59], [5.67, 2.92, 36.59], [1.42, 4.34, 34.28], [0.71, 2.21, 34.28], [0.7, 2.2, 31.98], [1.41, 4.33, 31.94], [1.42, 4.34, 29.77], [0.7, 2.22, 29.63], [2.12, 6.46, 41.08], [4.25, 5.76, 41.3], [2.83, 1.5, 38.88], [2.12, 6.46, 38.91], [2.12, 6.46, 36.59], [7.08, 0.08, 36.59], [2.83, 1.5, 34.28], [2.12, 6.46, 34.28], [2.11, 6.47, 31.99], [2.84, 1.5, 31.93], [2.83, 1.5, 29.74], [2.14, 6.46, 29.68], [6.38, 5.05, 41.08], [1.42, 4.34, 41.3], [7.08, 0.08, 38.88], [6.38, 5.04, 38.91], [6.38, 5.05, 36.59], [4.25, 5.75, 36.59], [7.08, 0.08, 34.28], [6.38, 5.05, 34.28], [6.38, 5.06, 31.98], [7.08, 0.08, 31.91], [7.08, 0.09, 29.6], [6.38, 5.03, 29.64]], "largest_force_eV_per_A": 0.061}, "notes_on_the_results": {"warnings": ["Rb₂SnCl₆'s bare levels, and so the dipole, are those of its partly filled plane, and may be far from a real surface's. So may the line-up, where the crystals hardly bond."]}, "run_times": ["structure search with the learned potential PET-MAD and D3 (96 atoms): 168 s on 16 vCPUs (AMD EPYC).", "r²SCAN+rVV10 potentials and edges of a bulk crystal in our DFT code (9 atoms): 10 s on 16 vCPUs (AMD EPYC).", "HSE06 band edges of a bulk crystal in our DFT code (9 atoms): 7 s on 16 vCPUs (AMD EPYC).", "r²SCAN+rVV10 relaxation of a slab in our DFT code, 3 runs (36 to 96 atoms): 15 to 120 s each on 16 vCPUs (AMD EPYC).", "r²SCAN+rVV10 single point of a slab in our DFT code, 3 runs (36 to 96 atoms): 42 to 314 s each on 16 vCPUs (AMD EPYC, Intel Xeon)."]}